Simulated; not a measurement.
{"series": "Adsorption of the methylchlorosilanes on β-Si₃N₄(0001) with 6.0 F and 6.0 NH per nm²", "what_changes": "the number of Cl", "about": "These values are gathered from the members' own records, and the series may have further members that aren't given here. A pair of members is compared in the methods that have both. The methods disagree on it if two put it in opposite orders, each by more than any stated margin, and it's otherwise too close to tell if one is within that margin. Signs are counted likewise. A percentage is null where the mean size is within the margin. Agreement between methods doesn't show that they're right.", "quantities": [{"quantity": "adsorption energy, in eV", "methods_and_checks": ["Plane-wave PAW DFT, with one adsorbate in a periodic slab's cell. A learned potential proposed the poses, r²SCAN+rVV10 relaxed the best, and the other functionals took its lowest structure, which they relaxed again on metals and left as it was elsewhere, so another form may be lower in them. Each value is for the lowest structure found in which the adsorbate stays whole, counted from the clean slab and the free adsorbate, and is negative for binding. A member that reacted in every start, or in effect in its lowest structure, is missing. Reactions weren't searched for and no barrier was calculated, so a member with no remark on a lower product may be only metastable too. Members can also differ in their cell, as each one's coverage shows, and unlike surfaces in their slab's thickness and in how fully they're ended."], "members": [{"member": "SiMe4", "note": "0.7 per nm²; no bond to the surface; its class is unchecked against measurements", "r²SCAN+rVV10": -0.37, "rev-vdW-DF2": -0.31, "RPBE-D3": -0.37, "HSE06-D3": -0.42, "ωB97M-V": -0.4}, {"member": "SiMe3Cl", "note": "0.7 per nm²; no bond to the surface; its class is unchecked against measurements", "r²SCAN+rVV10": -0.46, "rev-vdW-DF2": -0.39, "RPBE-D3": -0.42, "HSE06-D3": -0.51, "ωB97M-V": -0.49}, {"member": "SiCl4", "note": "0.7 per nm²; no bond to the surface; its class is unchecked against measurements", "r²SCAN+rVV10": -0.39, "rev-vdW-DF2": -0.32, "RPBE-D3": -0.35, "HSE06-D3": -0.46, "ωB97M-V": -0.42}], "agreement": {"margin": 0.05, "all methods": {"on_each_member's_sign": {"agree": 3, "disagree": 0}, "on_each_pair's_order": {"agree": 0, "disagree": 0, "too_close_to_tell": 3}}, "rev-vdW-DF2 against r²SCAN+rVV10": {"on_each_member's_sign": {"agree": 3, "disagree": 0}, "on_each_pair's_order": {"agree": 2, "disagree": 0, "too_close_to_tell": 1}, "mean_difference": 0.0667, "mean_absolute_difference_as_percent_of_the_mean_size": 16.4, "mean_absolute_difference_in_changes_between_members_as_percent_of_their_mean_size": 11.1}, "RPBE-D3 against r²SCAN+rVV10": {"on_each_member's_sign": {"agree": 3, "disagree": 0}, "on_each_pair's_order": {"agree": 1, "disagree": 0, "too_close_to_tell": 2}, "mean_difference": 0.0267, "mean_absolute_difference_as_percent_of_the_mean_size": 6.6, "mean_absolute_difference_in_changes_between_members_as_percent_of_their_mean_size": 44.4}, "HSE06-D3 against r²SCAN+rVV10": {"on_each_member's_sign": {"agree": 3, "disagree": 0}, "on_each_pair's_order": {"agree": 1, "disagree": 0, "too_close_to_tell": 2}, "mean_difference": -0.0567, "mean_absolute_difference_as_percent_of_the_mean_size": 13.9, "mean_absolute_difference_in_changes_between_members_as_percent_of_their_mean_size": 22.2}, "ωB97M-V against r²SCAN+rVV10": {"on_each_member's_sign": {"agree": 3, "disagree": 0}, "on_each_pair's_order": {"agree": 2, "disagree": 0, "too_close_to_tell": 1}, "mean_difference": -0.03, "mean_absolute_difference_as_percent_of_the_mean_size": 7.4, "mean_absolute_difference_in_changes_between_members_as_percent_of_their_mean_size": 0.0}}}]}